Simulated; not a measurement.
{"property": "how strain changes a point defect's energies", "host": "zinc-blende InP", "formula": "InP", "defect": "Si on a site of In", "symbol": "Si_In", "method": "Plane-wave PAW DFT, in a supercell of 256 sites with one k-point away from Γ, Gaussian smearing of 0.01 eV and no symmetry, at 0 K and without vibrations, dispersion or spin–orbit coupling. Each charge starts from its own lowest site, structure and spin, which a search of many sites, rebonded shapes and random moves had found in r²SCAN and HSE06, without strain and with an older build. HSE06 relaxed the atoms to 0.005 eV/Å without strain, and to 0.01 at each strain of the series. DD-r²SCAN and r²SCAN each moved the atoms again, without strain. Each method has its own lattice and elastic constants, and its cutoff's middle is 390 eV in HSE06, 450 eV in DD-r²SCAN and 450 eV in r²SCAN. DD-r²SCAN is a dielectric-dependent global hybrid on r²SCAN, whose 10.3% of exact exchange is the inverse of r²SCAN's optical permittivity. Each relaxed cell was searched for lower electronic states. A strained one starts from the unstrained structure and magnetic order, so another form may come lower under strain. Dipoles come from the stress less the perfect supercell's, averaged over the defect's own symmetry. Charged formation energies have Kumagai and Oba's correction, with r²SCAN's static permittivity and its slope in the strain. Their dipoles take the band edge's own slope, in place of the program's estimated offset.", "known_error": "Against measurements, and as a share of their mean size, HSE06 missed the volumes of 12 dopants in Si, Ge, GaAs and diamond by 20% on average, the pressure shifts of 16 levels in Si, Ge, GaAs and InP by 19%, and the traceless dipoles of 6 defects in Si and diamond by 26%, with every clear sign right. Most of those levels' shifts are largely the band's own. No other host was checked, and so no oxide or nitride.", "definitions": "Strain and stress are positive in tension. The conventional cell's a lies along x and its b in the plane of x and y, and tensors are listed as xx, yy, zz, yz, xz and xy. The elastic dipole is minus the formation energy's slope in the strain, with the atoms' chemical potentials fixed. The relaxation volume is that energy's slope in the pressure, where 1 Å³ is 6.24 meV/GPa. It's the crystal's change of volume at a fixed number of sites. An atom's listed neighbours are only its nearest, and may leave out bonds that are over about a tenth longer. A charged defect's values depend on where its electrons go, and have the Fermi level tied to the valence band's top unless they name the conduction band. Where a strain splits either edge, dipoles and slopes take its mean, while the series takes the highest valence state and the lowest conduction one. Under biaxial strain the crystal is a film on the named plane with a free face, and under uniaxial stress a bar along the named direction with free sides, both by linear elasticity.", "notes": [], "host_crystal": {"space_group": "F-43m", "a_b_c_Å": {"HSE06": [5.902, 5.902, 5.902], "DD-r²SCAN": [5.892, 5.892, 5.892], "r²SCAN": [5.907, 5.907, 5.907]}, "volume_per_atom_Å3": {"HSE06": 25.7, "DD-r²SCAN": 25.57, "r²SCAN": 25.76}, "bulk_modulus_GPa": {"HSE06": 69, "DD-r²SCAN": 71, "r²SCAN": 68}, "elastic_constants_in_HSE06_GPa": {"C11": 100, "C12": 54, "C44": 47}, "band_gap_eV": {"HSE06": 1.36, "DD-r²SCAN": 1.53, "r²SCAN": 1.03}, "gap_under_pressure_meV_per_GPa": {"HSE06": 88.5, "DD-r²SCAN": 87.7, "r²SCAN": 85.5}, "dipole_to_add_per_unit_charge_for_the_conduction_band_in_HSE06_eV": [6.1, 6.1, 6.1, 0.0, 0.0, 0.0]}, "states": [{"charge": 1, "net_spin_μB": 0, "structure_in_HSE06": {"point_group_within_0.04_Å": "-43m", "in_words": "One Si has 4 P at 2.31 Å, and lies on a site of In, which in the perfect crystal has 4 neighbours at a mean 2.56 Å.", "nearest_atoms_Å": ["Si 0.00 0.00 0.00", "P -1.33 -1.33 -1.33", "P 1.33 1.33 -1.33", "P 1.33 -1.33 1.33", "P -1.33 1.33 1.33"]}, "Bader_charges_and_volumes_in_HSE06": "Si +1.93 e and 10.5 Å³; the perfect host's In +0.99 e and 21.4 Å³; the perfect host's P -0.99 e and 30.0 Å³", "elastic_dipole_eV": {"HSE06": [-6.8, -6.8, -6.8, 0.0, 0.0, 0.0], "DD-r²SCAN": [-6.9, -6.9, -6.9, 0.0, 0.0, 0.0], "r²SCAN": [-6.6, -6.6, -6.6, 0.0, 0.0, 0.0]}, "relaxation_volume_Å3": {"HSE06": -15.8, "DD-r²SCAN": -15.5, "r²SCAN": -15.5}, "relaxation_volume_with_the_Fermi_level_at_the_conduction_band_Å3": {"HSE06": -1.6, "DD-r²SCAN": -1.4, "r²SCAN": -1.8}, "slopes_of_the_formation_energy": {"meV_per_%_of_biaxial_strain": {"(0 0 1)": {"HSE06": 63, "DD-r²SCAN": 62, "r²SCAN": 60}}, "meV_per_%_of_strain_under_uniaxial_stress": {"[1 1 0]": {"HSE06": 31, "DD-r²SCAN": 31, "r²SCAN": 30}}}}], "agreement_of_the_methods": "Each of the defect's volumes and slopes has 3 methods. Of the 4 that aren't close to zero, they agree on every sign, and their range is a median 5% of the largest size.", "series_in_HSE06": {"hydrostatic_pressure": {"volume_change_%": [-1.5, 0.0, 1.5], "pressure_GPa": [1.08, 0.0, -1.0], "band_gap_eV": [1.456, 1.364, 1.272], "charge_+1": {"change_in_formation_energy_meV": [-104, 0, 100], "the_same_at_the_conduction_band_meV": [-13, 0, 8], "mean_distance_from_Si_to_its_4_nearest_P_Å": [2.297, 2.308, 2.319]}}, "biaxial_strain_on_(0 0 1)": {"strain_%": [-2.0, -1.0, 0.0, 1.0, 2.0], "stress_GPa": [-2.05, -0.99, 0.0, 0.94, 1.82], "volume_change_per_unit_strain": 0.93, "band_gap_eV": [1.398, 1.384, 1.364, 1.24, 1.119], "rise_of_the_valence_top_beyond_its_mean_slope_meV": [75, 36, 0, 66, 127], "what_spin–orbit_coupling_would_add_to_that_rise_meV": [-3, -2, 0, -21, -28], "charge_+1": {"change_in_formation_energy_meV": [-54, -28, 0, 129, 252], "the_same_at_the_conduction_band_meV": [-20, -8, 0, 4, 6], "mean_distance_from_Si_to_its_4_nearest_P_Å": [2.295, 2.302, 2.308, 2.315, 2.322]}}, "uniaxial_stress_along_[1 1 0]": {"strain_%": [-1.0, 0.0, 1.0], "stress_GPa": [-0.97, 0.0, 0.94], "volume_change_per_unit_strain": 0.46, "band_gap_eV": [1.339, 1.364, 1.302], "rise_of_the_valence_top_beyond_its_mean_slope_meV": [51, 0, 32], "what_spin–orbit_coupling_would_add_to_that_rise_meV": [-18, 0, -8], "charge_+1": {"change_in_formation_energy_meV": [20, 0, 63], "the_same_at_the_conduction_band_meV": [-5, 0, 1], "mean_distance_from_Si_to_its_4_nearest_P_Å": [2.305, 2.308, 2.312]}}}, "run_times": ["HSE06 relaxation and search for lower states of the perfect supercell, in the DFT code (256 atoms): 72 s on one H200.", "HSE06 relaxation and search for lower states, in the DFT code (256 atoms): 64 s on one H200.", "HSE06 relaxations and searches for lower states under strain of the perfect supercell, in the DFT code, 3 runs (256 atoms): 112 to 225 s each on one H200.", "HSE06 relaxations and searches for lower states under strain, in the DFT code (256 atoms): 449 s on one H200.", "DD-r²SCAN relaxation and search for lower states of the perfect supercell, in the DFT code (256 atoms): 83 s on one H200.", "DD-r²SCAN relaxation and search for lower states, in the DFT code (256 atoms): 85 s on one H200.", "r²SCAN relaxation and search for lower states of the perfect supercell, in the DFT code (256 atoms): 167 s on 32 vCPUs (AMD EPYC).", "r²SCAN relaxation and search for lower states, in the DFT code (256 atoms): 228 s on 32 vCPUs (Intel Xeon)."]}